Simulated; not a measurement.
{"series": "Ta clusters on θ-TaN(0001), with a full layer of NH in the places of the next N", "what_changes": "the number of atoms", "about": "These values are gathered from the members' own records, and the series may have further members that aren't given here. A pair of members is compared in the methods that have both. The methods disagree on it if two put it in opposite orders, each by more than any stated margin, and it's otherwise too close to tell if one is within that margin. Signs are counted likewise. A percentage is null where the mean size is within the margin. Agreement between methods doesn't show that they're right.", "quantities": [{"quantity": "energy per atom over the bulk metal, in eV", "methods_and_checks": ["Slab DFT in our DFT code, on the lowest flat and heaped clusters that a search with learned potentials and DFT found. Each semilocal method relaxed those, and any hybrid's or VASP's values are single points. A positive binding is a gain. One that breaks or much stretches a bond of the slab counts as reacted, and is used only where no other was found, or where most clusters react. A cluster is heaped if an atom sits on top of others, or stands over 1.2 Å above one and clearly further from the slab, so an upright one counts. Any other is called flat, and can be tilted, puckered or even three-dimensional. Either may be a saddle. This method missed our own marks against measurements. In r²SCAN+rVV10, dimers' binding on metals had a median error of 47% (0.09 eV; always guessing the measured median gives 34%), too strong in 6 of 14, with the right sign in 10 of 11 changes over 0.1 eV. Lone atoms' binding, nearly all on metals, had a median error of 26% (0.53 eV; always guessing the measured median gives 15%), too strong in 21 of 26, with the right sign in 48 of 62 changes over 0.1 eV. Whether the flat cluster of six is the lower gave the observed wetting in 50 of 59 pairs, and wrongly said 'wets' in 9 and 'does not wet' in 0, while guessing that metals alone are wetted gets 50. No nitride, silica or passivated face was among these. The search can miss a form's lowest cluster, and the slab, its mesh or a sheet's cell can be too small. A search of twice the effort from another seed, on 25 random pairs whose surface mostly stays intact, ended over 0.1 eV lower for 8 of 129 structures and as much higher for 1 (by at most 1.2 eV, or 11% of that one's binding against free atoms). It found 6 forms that the first hadn't, and missed 3. With a denser mesh (and a metal one layer thicker) or a wider sheet, the binding per atom of 12 clusters of four against free atoms moved by at most 0.09 eV (2%). Heaped less flat moved by at most 0.11 eV (10% of its mean size), but for one case whose new search missed the lowest heap, by 2.0 eV."], "members": [{"member": "2 atoms", "note": "The surface reacts, and a lower structure may well have been missed.", "PBEsol": -0.38, "r²SCAN+rVV10": -0.67, "RPBE": -0.44}, {"member": "3 atoms", "note": "The surface reacts, and a lower structure may well have been missed.", "PBEsol": -0.43, "r²SCAN+rVV10": -0.67, "RPBE": -0.48}], "agreement": {"margin": 0.04, "all methods": {"on_each_member's_sign": {"agree": 2, "disagree": 0}, "on_each_pair's_order": {"agree": 0, "disagree": 0, "too_close_to_tell": 1}}, "r²SCAN+rVV10 against PBEsol": {"on_each_member's_sign": {"agree": 2, "disagree": 0}, "on_each_pair's_order": {"agree": 0, "disagree": 0, "too_close_to_tell": 1}, "mean_difference": -0.265, "mean_absolute_difference_as_percent_of_the_mean_size": 65.4, "mean_absolute_difference_in_changes_between_members_as_percent_of_their_mean_size": 100.0}, "RPBE against PBEsol": {"on_each_member's_sign": {"agree": 2, "disagree": 0}, "on_each_pair's_order": {"agree": 0, "disagree": 0, "too_close_to_tell": 1}, "mean_difference": -0.055, "mean_absolute_difference_as_percent_of_the_mean_size": 13.6, "mean_absolute_difference_in_changes_between_members_as_percent_of_their_mean_size": 20.0}}}]}